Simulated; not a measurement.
{"formula": "Cs4NiAs2", "space_group": "R-3m", "property": "magnetic ground state among collinear orders", "method": {"name": "r²SCAN+rVV10", "program": "dft", "known_error": "On insulators without a U in our tests, it told rightly whether a magnet has a net moment or is an antiferromagnet in 124 of 135, missed measured ordered moments by 0.4 μB on average, and gave an order to 9 of 22 that really have none. Its competing phases and elements may have used any of our builds. Put on one zero, their energies agreed within 0.13 meV per atom in nine of ten, but about one magnetic run in fifty ended in another state."}, "notes": ["The moments are spins alone, and a site's is that within a sphere whose radius is about 0.4 of its atom's shortest bond.", "Without a U, the gap in r²SCAN+rVV10 of a compound with moments on an open d shell can be several times too narrow.", "The nearest spins form triangles, whose three spins can't all be opposed. So a non-collinear order, which this search leaves out, may be lower."], "caution": "Some of these results are doubtful; see the notes after them.", "values": {"magnetic_order": "antiferromagnetic", "kind_of_order_is_decided_in_this_method": true, "net_moment_μB_per_formula_unit": 0.0, "site_moments_μB": {"Ni": [1.08, -1.08], "As": [0.11, -0.11]}, "list_of_orders": [{"order": "the ground state's order (spins opposed in 2/3 of the Ni–Ni pairs at 6.09 Å and 2/3 at 9.97 Å)", "energy_meV_per_magnetic_atom": -7.0}, {"order": "spins opposed in 2/3 of the Ni–Ni pairs at 6.09 Å and 1/3 at 9.97 Å", "energy_meV_per_magnetic_atom": -6.3}, {"order": "spins opposed in none of the Ni–Ni pairs at 6.09 Å and all at 9.97 Å", "energy_meV_per_magnetic_atom": -2.8}, {"order": "parallel spins", "energy_meV_per_magnetic_atom": 0}]}, "structure": {"cell": {"a": 6.091, "c": 27.974}, "sites": [["Cs", "6c", 0, 0, 0.2101], ["Cs", "6c", 0, 0, 0.3678], ["Ni", "3a", 0, 0, 0], ["As", "6c", 0, 0, 0.0793]], "relaxed_in": "r²SCAN+rVV10", "starting_structure": "a guess, made by putting other elements into a known structure and scaling its cell"}, "ground_state": {"method": "r²SCAN+rVV10", "program": "dft", "energy_above_hull_meV_per_atom": 20}, "notes_on_the_results": {"notes": ["By their coarse meshes of k-points, the list's energies can be several meV off.", "Spins are opposed in 2/3 of the Ni–Ni pairs at 6.09 Å. The spins form alternating (012) layers, 4.9 Å apart. With its spins parallel, the net moment is 2.00 μB per formula unit, which counts the spin outside the spheres too.", "This is the lowest state found from five collinear starts. The list's distances and energies, per Ni, are from rougher runs with fewer k-points, on the structure relaxed from parallel spins. With the full k-points, and relaxed only where that promised a gain, this state lies 7.0 meV per Ni below parallel spins. Relaxing this order promised next to no gain, so its structure is the one to which the parallel start relaxed. The list leaves out the state without moments, which lies at +551."]}}